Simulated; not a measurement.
{"series": "Interstitials diffusing along the Σ3 (112)[1-10] symmetric tilt boundary of RuAl (CsCl type)", "what_changes": "the moving element", "about": "These values are gathered from the members' own records, and the series may have further members that aren't given here. A pair of members is compared in the methods that have both. The methods disagree on it if two put it in opposite orders, each by more than any stated margin, and it's otherwise too close to tell if one is within that margin. Signs are counted likewise. A percentage is null where the mean size is within the margin. Agreement between methods doesn't show that they're right.", "quantities": [{"quantity": "migration barrier in the easiest direction, in eV", "methods_and_checks": ["r²SCAN forms and saddles in the DFT code, from a learned potential's search, with the other methods as single points on those structures, scaled to their own lattices. They're at 0 K, with one defect in a small periodic cell. Each migration barrier counts from the lowest state in its own cell, so a boundary that binds the mover can have a higher one than the crystal and still carry more. A migration barrier leaves out the cost of forming the defect. Antisites weren't sought beside a guest, while one of the host's own defects stands for any small group that was found with that atom less or more. Too few measurements could be compared to pass or fail our migration barriers in conducting compounds. The mean error of r²SCAN was 1.56 eV for 3 loosely measured activation energies of guests in films of TiN (205% of their size, with all of ours too high). Such measurements disagree widely, and a film may have open gaps between its grains."], "members": [{"member": "H as an interstitial", "r²SCAN": 0.47, "PBEsol": 0.53, "RPBE": 0.48}, {"member": "B as an interstitial", "r²SCAN": 1.89, "PBEsol": 1.87, "RPBE": 1.75}, {"member": "C as an interstitial", "r²SCAN": 2.22, "PBEsol": 2.18, "RPBE": 2.02}, {"member": "N as an interstitial", "r²SCAN": 2.0, "PBEsol": 1.92, "RPBE": 1.74}, {"member": "O as an interstitial", "r²SCAN": 1.39, "PBEsol": 1.1, "RPBE": 1.07}, {"member": "F as an interstitial", "r²SCAN": 1.03, "PBEsol": 0.83, "RPBE": 0.84}, {"member": "the Al interstitial", "note": "At the boundary its lowest form is Al on Ru and what that has displaced, which in r²SCAN is 0.05 eV under the lowest listed one with no antisite. In the perfect crystal its lowest form is Al on Ru and what that has displaced, which in r²SCAN is 0.44 eV under the lowest listed one with no antisite. For the Al interstitial, at the boundary: its lowest form has an atom on another element's site, and might come apart.", "r²SCAN": 0.46, "PBEsol": 0.43, "RPBE": 0.41}, {"member": "the Ru interstitial", "note": "At the boundary its lowest form is Ru on Al and what that has displaced, which in r²SCAN is 0.26 eV under the lowest listed one with no antisite. For the Ru interstitial, at the boundary: its lowest form has an atom on another element's site, and might come apart.", "r²SCAN": 0.51, "PBEsol": 0.53, "RPBE": 0.41}], "agreement": {"margin": 0.05, "all methods": {"on_each_member's_sign": {"agree": 8, "disagree": 0}, "on_each_pair's_order": {"agree": 24, "disagree": 0, "too_close_to_tell": 4}}, "PBEsol against r²SCAN": {"on_each_member's_sign": {"agree": 8, "disagree": 0}, "on_each_pair's_order": {"agree": 24, "disagree": 0, "too_close_to_tell": 4}, "mean_difference": -0.0725, "mean_absolute_difference_as_percent_of_the_mean_size": 7.4, "mean_absolute_difference_in_changes_between_members_as_percent_of_their_mean_size": 15.3}, "RPBE against r²SCAN": {"on_each_member's_sign": {"agree": 8, "disagree": 0}, "on_each_pair's_order": {"agree": 24, "disagree": 0, "too_close_to_tell": 4}, "mean_difference": -0.156, "mean_absolute_difference_as_percent_of_the_mean_size": 12.7, "mean_absolute_difference_in_changes_between_members_as_percent_of_their_mean_size": 15.2}}}, {"quantity": "segregation energy of the lowest state, in eV (negative where it's bound)"}, {"quantity": "migration barrier in the easiest direction less the perfect crystal's, in eV", "methods_and_checks": ["r²SCAN forms and saddles in the DFT code, from a learned potential's search, with the other methods as single points on those structures, scaled to their own lattices. They're at 0 K, with one defect in a small periodic cell. Each migration barrier counts from the lowest state in its own cell, so a boundary that binds the mover can have a higher one than the crystal and still carry more. A migration barrier leaves out the cost of forming the defect. Antisites weren't sought beside a guest, while one of the host's own defects stands for any small group that was found with that atom less or more. Too few measurements could be compared to pass or fail our migration barriers in conducting compounds. The mean error of r²SCAN was 1.56 eV for 3 loosely measured activation energies of guests in films of TiN (205% of their size, with all of ours too high). Such measurements disagree widely, and a film may have open gaps between its grains."], "members": [{"member": "H as an interstitial", "r²SCAN": 0.27, "PBEsol": 0.34, "RPBE": 0.29}, {"member": "B as an interstitial", "r²SCAN": 0.51, "PBEsol": 0.5, "RPBE": 0.45}, {"member": "C as an interstitial", "r²SCAN": 0.5, "PBEsol": 0.45, "RPBE": 0.47}, {"member": "N as an interstitial", "r²SCAN": 0.02, "PBEsol": 0.12, "RPBE": 0.1}, {"member": "O as an interstitial", "r²SCAN": -0.21, "PBEsol": -0.28, "RPBE": -0.19}, {"member": "F as an interstitial", "r²SCAN": 0.91, "PBEsol": 0.71, "RPBE": 0.74}, {"member": "the Al interstitial", "note": "At the boundary its lowest form is Al on Ru and what that has displaced, which in r²SCAN is 0.05 eV under the lowest listed one with no antisite. In the perfect crystal its lowest form is Al on Ru and what that has displaced, which in r²SCAN is 0.44 eV under the lowest listed one with no antisite. For the Al interstitial, at the boundary: its lowest form has an atom on another element's site, and might come apart. For the Al interstitial, in the perfect crystal: its lowest form has an atom on another element's site, and might come apart. For the Al interstitial, in the perfect crystal: its route in any direction passes a form with an atom on another element's site, and such routes weren't sought systematically.", "r²SCAN": -0.08, "PBEsol": 0.1, "RPBE": 0.03}, {"member": "the Ru interstitial", "note": "At the boundary its lowest form is Ru on Al and what that has displaced, which in r²SCAN is 0.26 eV under the lowest listed one with no antisite. For the Ru interstitial, at the boundary: its lowest form has an atom on another element's site, and might come apart. ", "r²SCAN": 0.43, "PBEsol": 0.46, "RPBE": 0.34}], "agreement": {"margin": 0.05, "all methods": {"on_each_member's_sign": {"agree": 6, "disagree": 1, "too_close_to_tell": 1}, "on_each_pair's_order": {"agree": 23, "disagree": 0, "too_close_to_tell": 5}}, "PBEsol against r²SCAN": {"on_each_member's_sign": {"agree": 6, "disagree": 1, "too_close_to_tell": 1}, "on_each_pair's_order": {"agree": 24, "disagree": 0, "too_close_to_tell": 4}, "mean_difference": 0.00625, "mean_absolute_difference_as_percent_of_the_mean_size": 24.2, "mean_absolute_difference_in_changes_between_members_as_percent_of_their_mean_size": 31.6}, "RPBE against r²SCAN": {"on_each_member's_sign": {"agree": 6, "disagree": 0, "too_close_to_tell": 2}, "on_each_pair's_order": {"agree": 26, "disagree": 0, "too_close_to_tell": 2}, "mean_difference": -0.015, "mean_absolute_difference_as_percent_of_the_mean_size": 19.8, "mean_absolute_difference_in_changes_between_members_as_percent_of_their_mean_size": 25.0}}}, {"quantity": "activation energy of that mover's dilute flux in the easiest direction less the perfect crystal's, in eV (with the segregation energy counted)"}]}